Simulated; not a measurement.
{"material": "P-31m SrSb₂O₆(10-12) on P2/c YTaO₄(001)", "family": "junctions of semiconductors and insulators", "design": {"substrate": "YTaO4", "film": "SrSb2O6", "fit": 1}, "method": "One abrupt interface between two stoichiometric slabs in vacuum, at 0 K, with the film strained to the substrate. Indices are on the axes of each space group's standard setting. Each crystal was relaxed beforehand in r²SCAN+rVV10 in VASP. The learned potential PET-MAD ranked its faces and endings, and with D3 chose the arrangement, and but for magnetic metals and some other magnets set the film's thinning and inner displacements and each slab's far face, which DFT holds as they are. r²SCAN+rVV10 in our DFT code (PAW, 480 eV, dipole correction) relaxed up to 6 Å on each side of the interface, and the same atoms of each slab alone, for up to three pairs of endings. The values are those of the pair with the highest work of separation less the cost of its two cuts, which is the potential's less what the bare slabs gain in DFT. Band edges are those of the unstrained bulk crystals in HSE06, plus any spin–orbit shift from r²SCAN in VASP, lined up by the atoms' potentials in each slab's middle, and followed to the interface along any field there.", "check_against_measurements": {"summary": "The valence offsets were compared with published measurements on 103 pairs, whatever face was measured, and the conduction offsets on 40, many of them derived from measured gaps. They were 0.91 and 0.93 eV off (root mean square). Half of the valence offsets were within 0.38 eV, but 19 missed by over 1 eV, and the worst by 3.9 eV. Sorted afterwards, those with a face that is said to be made neutral by a partly filled plane, or with a warning of a field, did no better than predicting no change, and those with a gap of over 6 eV were about 1.2 eV off. The work and the dipole are unchecked. About a fifth of the library was added after this comparison: most of its magnets, ordered alloys and semimetals, every crystal of over 24 atoms, and those with Pr, Nd or a noble gas.", "properties": {"valence offset": {"bar": "missed, with a mean error in a change of 0.92 eV, against a bar of 0.35 and 1.76 for predicting no change", "least_change_taken_as_resolved": "0.95 eV"}, "conduction offset": {"bar": "missed, with a mean error in a change of 0.70 eV, against a bar of 0.35 and 1.42 for predicting no change", "least_change_taken_as_resolved": "0.95 eV"}}}, "warnings": ["Nothing tests how far the two crystals would react in time, or whether this interface could be grown. Other faces, endings or oxygen contents can give very different values."], "caution": "Some of these results are doubtful; see the notes after them.", "substrate": {"formula": "YTaO4", "space_group": "P2/c", "lattice_lengths_A": [5.108, 5.432, 5.293], "face": "(001)", "cells_in_the_ending": 1, "outer_planes_before_relaxing": "O, O at 0.5 Å, YTa at 1.3 Å, O at 2.1 Å (the cut goes through a plane of O₂, and leaves it partly filled, with O)", "on_the_relaxed_bare_face": "each element's outermost atom lies at a depth of 0.0 Å for O, 1.1 Å for Ta and 1.1 Å for Y", "hse06_gap_eV": 5.63, "r2scan_rvv10_gap_without_spin_orbit_coupling_eV": 4.56, "spin_orbit_coupling_included": true, "bare_ionisation_energy_eV": 8.63, "bare_electron_affinity_eV": 3.0}, "film": {"formula": "SrSb2O6", "space_group": "P-31m", "lattice_lengths_A": [5.286, 5.286, 5.347], "face": "(10-12)", "cells_in_the_ending": 1, "outer_planes_before_relaxing": "SbO, O at 0.5 Å, SrO₂ at 1.0 Å, SbO at 1.6 Å", "on_the_relaxed_bare_face": "each element's outermost atom lies at a depth of 0.0 Å for O, 0.7 Å for Sb and 1.1 Å for Sr", "note": "The lattice lengths are the unstrained crystal's, and the bare levels the strained film's.", "hse06_gap_eV": 4.86, "r2scan_rvv10_gap_without_spin_orbit_coupling_eV": 3.7, "spin_orbit_coupling_included": true, "bare_ionisation_energy_eV": 8.74, "bare_electron_affinity_eV": 3.89}, "fit": "1 cell of SrSb₂O₆(10-12) on 2 of YTaO₄(001), with [1-210] along [100], in 55.5 Å² and 156 atoms; the film is strained by +2.5% and −3.4% in the plane and +0.9% along its normal", "values": {"valence_offset_eV": -0.94, "conduction_offset_eV": -1.71, "work_of_separation_J_per_m2": 1.42, "shortest_distance_across_A": 1.89, "interface_dipole_eV": -0.82, "alignment": "staggered (type II), with the lower conduction edge in SrSb₂O₆ and the higher valence edge in YTaO₄"}, "standard_errors": {}, "definitions": {"valence_offset_eV": "The film's valence edge less the substrate's.", "conduction_offset_eV": "The film's conduction edge less the substrate's.", "work_of_separation_J_per_m2": "The energy to part the interface into two relaxed slabs, with the film still strained.", "shortest_distance_across_A": "The shortest distance between an atom of the substrate and one of the film.", "interface_dipole_eV": "How far joining raises the film's levels against the substrate's, from where a common vacuum level puts them."}, "search": ["the learned potential PET-MAD, with D3's dispersion, relaxed 32 placings, and has a work of separation of 1.33 J/m² for this one", "YTaO₄ ends, before relaxing and in one cell of its face, in O, O at 0.5 Å, YTa at 1.3 Å, O at 2.1 Å (the cut goes through a plane of O₂, and leaves it partly filled, with O)", "SrSb₂O₆ ends, before relaxing and in one cell of its face, in SbO, O at 0.5 Å, SrO₂ at 1.0 Å, SbO at 1.6 Å"], "other_endings": [], "bonding": "shortest distance across 1.89 Å (Sb–O, the film's atom first); contacts within 1.17 times their covalent radii and 0.7 Å of both atoms' shortest: Sb–O 1.8 per nm² at 1.89 Å, O–Ta 1.8 per nm² at 2.12 Å, O–Y 5.4 per nm² at 2.31–2.50 Å, Sr–O 3.6 per nm² at 2.50–2.65 Å", "structure": {"cell_A": [[5.108, 0.0, 0.0], [0.0, 10.863, 0.0], [0.0, 0.0, 50.4]], "symbols": "O O Y Ta O O O O Y Ta O O O O Y Ta O O O O Y Ta O O O O Y Ta O O O O Y Ta O O O O Y Ta O O O O Y Ta O O O O Y Ta O O O O Y Ta O O O O Y Ta O O O O Y Ta O O O O Y Ta O O O O Y Ta O O O Sb O O Sr O O Sb O O Sb O O Sr O O Sb O O Sb O O Sr O O Sb O O Sb O O Sr O O Sb O O Sb O O Sr O O Sb O O Sb O O Sr O O Sb O O Sb O O Sr O O Sb O O Sb O O Sr O O Sb O", "substrate_atoms": 84, "positions_from_the_learned_potential_A": [[0.2, 2.72, 6.64], [3.31, 0.32, 6.81], [1.83, 4.14, 7.73], [4.41, 1.51, 7.69], [0.62, 0.37, 8.44], [3.09, 2.47, 8.78], [0.45, 2.99, 9.25], [3.04, 5.03, 9.51], [1.64, 1.29, 10.33], [4.21, 3.82, 10.34], [0.25, 5.04, 11.15], [2.87, 3.03, 11.56], [0.13, 2.42, 11.77], [2.73, 0.44, 12.18], [1.35, 4.16, 12.98], [3.91, 1.66, 12.98], [5.09, 0.44, 13.77], [2.58, 2.38, 14.25], [4.94, 3.05, 14.33], [2.42, 4.99, 14.81], [1.05, 1.27, 15.61], [3.61, 3.77, 15.61], [4.79, 4.99, 16.4], [2.28, 3.05, 16.88], [4.64, 2.38, 16.96], [2.12, 0.44, 17.44], [0.75, 4.16, 18.24], [3.31, 1.66, 18.24], [4.49, 0.44, 19.03], [1.99, 2.4, 19.47], [4.35, 3.07, 19.67], [1.81, 4.99, 20.09], [0.46, 1.28, 20.88], [3.03, 3.83, 20.91], [4.01, 5.18, 21.78], [1.66, 2.97, 22.03], [4.05, 2.6, 22.4], [1.56, 0.36, 22.69], [0.13, 4.15, 23.75], [2.58, 1.75, 23.48], [3.81, 0.27, 24.06], [1.26, 2.43, 24.5], [0.2, 8.15, 6.64], [3.31, 5.75, 6.81], [1.83, 9.57, 7.73], [4.41, 6.94, 7.69], [0.62, 5.81, 8.44], [3.09, 7.9, 8.78], [0.45, 8.42, 9.25], [3.04, 10.46, 9.51], [1.64, 6.72, 10.33], [4.21, 9.25, 10.34], [0.25, 10.48, 11.15], [2.87, 8.46, 11.56], [0.13, 7.85, 11.77], [2.73, 5.88, 12.18], [1.35, 9.59, 12.98], [3.91, 7.09, 12.98], [5.09, 5.88, 13.77], [2.58, 7.81, 14.25], [4.94, 8.48, 14.33], [2.42, 10.42, 14.81], [1.05, 6.7, 15.61], [3.61, 9.21, 15.61], [4.79, 10.42, 16.4], [2.28, 8.48, 16.88], [4.64, 7.81, 16.96], [2.12, 5.88, 17.44], [0.75, 9.59, 18.24], [3.31, 7.09, 18.24], [4.49, 5.88, 19.03], [1.98, 7.83, 19.45], [4.36, 8.47, 19.61], [1.86, 10.45, 20.06], [0.47, 6.69, 20.88], [3.06, 9.26, 20.85], [4.27, 10.44, 21.63], [1.76, 8.34, 21.97], [4.21, 7.92, 22.34], [1.42, 5.74, 22.84], [0.41, 9.51, 23.48], [2.84, 6.9, 23.34], [3.99, 5.95, 24.43], [2.16, 8.06, 24.57], [2.04, 8.36, 43.76], [1.79, 10.17, 43.08], [0.93, 0.83, 43.71], [5.03, 6.47, 42.94], [1.56, 3.0, 42.64], [3.39, 10.84, 42.43], [2.45, 5.48, 42.38], [1.51, 7.28, 42.12], [0.94, 9.19, 41.6], [4.67, 3.9, 41.48], [4.08, 5.85, 41.32], [3.14, 7.59, 41.04], [2.43, 2.46, 40.5], [4.05, 9.88, 40.36], [0.59, 6.58, 40.43], [5.0, 1.47, 39.95], [4.07, 3.22, 39.68], [3.43, 5.1, 39.56], [2.14, 10.82, 39.04], [1.5, 1.83, 38.85], [0.57, 3.59, 38.6], [4.99, 9.28, 38.17], [1.5, 5.94, 38.09], [3.12, 2.59, 38.01], [2.43, 8.28, 37.6], [1.5, 10.04, 37.33], [0.87, 1.07, 37.13], [4.68, 6.76, 36.73], [4.05, 8.65, 36.53], [3.12, 10.4, 36.26], [2.44, 5.23, 35.85], [4.06, 1.89, 35.76], [0.56, 9.41, 35.68], [4.99, 4.23, 35.27], [4.06, 5.99, 35.0], [3.43, 7.88, 34.8], [2.13, 2.71, 34.4], [1.5, 4.6, 34.2], [0.57, 6.35, 33.93], [4.99, 1.18, 33.52], [1.5, 8.7, 33.44], [3.12, 5.36, 33.35], [2.43, 0.18, 32.94], [1.5, 1.94, 32.67], [0.87, 3.83, 32.47], [4.68, 9.52, 32.07], [4.05, 0.55, 31.87], [3.12, 2.3, 31.6], [2.44, 7.99, 31.19], [4.06, 4.65, 31.11], [0.56, 1.32, 31.03], [4.98, 7.0, 30.63], [4.05, 8.75, 30.35], [3.43, 10.64, 30.14], [2.08, 5.44, 29.69], [1.48, 7.35, 29.54], [0.56, 9.11, 29.28], [4.93, 3.94, 28.74], [1.52, 0.62, 28.8], [3.11, 8.11, 28.72], [2.36, 2.94, 28.07], [1.43, 4.73, 27.92], [0.84, 6.65, 27.79], [4.8, 1.51, 27.36], [4.0, 3.35, 27.04], [3.04, 5.11, 26.89], [2.43, 10.74, 26.72], [3.89, 7.47, 26.51], [0.43, 4.29, 26.23], [5.06, 9.61, 25.73], [4.05, 0.35, 25.98], [3.7, 2.49, 25.26]], "relaxed_positions_A": [[0.2, 2.72, 6.64], [3.31, 0.32, 6.81], [1.83, 4.14, 7.73], [4.41, 1.51, 7.69], [0.62, 0.37, 8.44], [3.09, 2.47, 8.78], [0.45, 2.99, 9.25], [3.04, 5.03, 9.51], [1.64, 1.29, 10.33], [4.21, 3.82, 10.34], [0.25, 5.04, 11.15], [2.87, 3.03, 11.56], [0.13, 2.42, 11.77], [2.73, 0.44, 12.18], [1.35, 4.16, 12.98], [3.91, 1.66, 12.98], [5.09, 0.44, 13.77], [2.58, 2.38, 14.25], [4.94, 3.05, 14.33], [2.42, 4.99, 14.81], [1.05, 1.27, 15.61], [3.61, 3.77, 15.61], [4.79, 4.99, 16.4], [2.28, 3.05, 16.88], [4.64, 2.38, 16.96], [2.12, 0.44, 17.44], [0.75, 4.16, 18.24], [3.31, 1.66, 18.24], [4.49, 0.44, 19.03], [1.99, 2.39, 19.5], [4.35, 3.08, 19.64], [1.8, 4.98, 20.1], [0.45, 1.29, 20.9], [3.03, 3.8, 20.9], [4.0, 5.16, 21.78], [1.62, 3.04, 22.09], [4.02, 2.53, 22.29], [1.61, 0.36, 22.68], [0.07, 4.14, 23.69], [2.52, 1.83, 23.52], [3.75, 0.37, 24.21], [1.08, 2.28, 24.5], [0.2, 8.15, 6.64], [3.31, 5.75, 6.81], [1.83, 9.57, 7.73], [4.41, 6.94, 7.69], [0.62, 5.81, 8.44], [3.09, 7.9, 8.78], [0.45, 8.42, 9.25], [3.04, 10.46, 9.51], [1.64, 6.72, 10.33], [4.21, 9.25, 10.34], [0.25, 10.48, 11.15], [2.87, 8.46, 11.56], [0.13, 7.85, 11.77], [2.73, 5.88, 12.18], [1.35, 9.59, 12.98], [3.91, 7.09, 12.98], [5.09, 5.88, 13.77], [2.58, 7.81, 14.25], [4.94, 8.48, 14.33], [2.42, 10.42, 14.81], [1.05, 6.7, 15.61], [3.61, 9.21, 15.61], [4.79, 10.42, 16.4], [2.28, 8.48, 16.88], [4.64, 7.81, 16.96], [2.12, 5.88, 17.44], [0.75, 9.59, 18.24], [3.31, 7.09, 18.24], [4.49, 5.88, 19.03], [1.98, 7.83, 19.45], [4.36, 8.48, 19.59], [1.87, 10.45, 20.05], [0.48, 6.68, 20.86], [3.07, 9.27, 20.84], [4.28, 10.43, 21.67], [1.76, 8.34, 21.95], [4.21, 7.92, 22.29], [1.41, 5.79, 22.84], [0.44, 9.5, 23.4], [2.85, 6.92, 23.31], [4.01, 6.0, 24.4], [2.2, 8.11, 24.54], [1.95, 8.32, 43.7], [1.7, 10.13, 43.02], [0.84, 0.8, 43.65], [4.94, 6.43, 42.88], [1.47, 2.96, 42.58], [3.3, 10.8, 42.37], [2.36, 5.44, 42.32], [1.42, 7.24, 42.07], [0.85, 9.15, 41.54], [4.58, 3.86, 41.42], [3.99, 5.82, 41.26], [3.05, 7.55, 40.98], [2.34, 2.42, 40.44], [3.96, 9.84, 40.3], [0.5, 6.54, 40.38], [4.91, 1.43, 39.89], [3.98, 3.18, 39.62], [3.34, 5.06, 39.5], [2.05, 10.78, 38.99], [1.41, 1.79, 38.79], [0.48, 3.55, 38.54], [4.9, 9.24, 38.12], [1.41, 5.9, 38.03], [3.03, 2.55, 37.95], [2.34, 8.24, 37.54], [1.41, 10.0, 37.27], [0.78, 1.03, 37.07], [4.59, 6.72, 36.67], [3.96, 8.61, 36.47], [3.03, 10.36, 36.2], [2.35, 5.19, 35.79], [3.97, 1.85, 35.71], [0.47, 9.37, 35.62], [4.9, 4.19, 35.21], [3.97, 5.95, 34.94], [3.34, 7.84, 34.74], [2.04, 2.67, 34.34], [1.41, 4.56, 34.14], [0.48, 6.31, 33.87], [4.9, 1.14, 33.46], [1.41, 8.66, 33.38], [3.03, 5.32, 33.3], [2.34, 0.14, 32.88], [1.41, 1.9, 32.61], [0.78, 3.79, 32.41], [4.59, 9.48, 32.01], [3.96, 0.51, 31.81], [3.03, 2.26, 31.54], [2.35, 7.95, 31.13], [3.97, 4.61, 31.05], [0.46, 1.29, 30.98], [4.9, 6.97, 30.6], [3.96, 8.71, 30.29], [3.34, 10.62, 30.08], [1.97, 5.37, 29.68], [1.39, 7.3, 29.5], [0.47, 9.07, 29.22], [4.88, 3.79, 28.62], [1.39, 0.68, 28.76], [3.03, 8.02, 28.68], [2.33, 2.88, 27.89], [1.37, 4.67, 27.88], [0.75, 6.58, 27.78], [4.69, 1.48, 27.07], [3.94, 3.37, 26.85], [3.01, 5.13, 26.93], [2.41, 10.42, 26.91], [3.84, 7.38, 26.48], [0.42, 4.31, 26.17], [5.07, 9.42, 25.66], [3.96, 0.02, 26.05], [3.53, 3.0, 24.96]], "largest_force_eV_per_A": 0.035}, "notes_on_the_results": {"warnings": ["YTaO₄'s bare levels, and so the dipole, are those of its partly filled plane, and may be far from a real surface's. So may the line-up, where the crystals hardly bond.", "The crystals have begun to react or mix, and the values include that. These atoms have lost at least half of their shortest bonds to their own crystal, and are bonded to the other: 1 O of SrSb₂O₆ (from Sb to Ta)."]}, "run_times": ["structure search with the learned potential PET-MAD and D3 (156 atoms): 350 s on 16 vCPUs (AMD EPYC).", "r²SCAN+rVV10 potentials and edges of a bulk crystal in our DFT code, 2 runs (9 to 12 atoms): 4 to 5 s each on 16 vCPUs (AMD EPYC).", "HSE06 band edges of a bulk crystal in our DFT code, 2 runs (9 to 12 atoms): 9 to 12 s each on 16 vCPUs (AMD EPYC).", "r²SCAN+rVV10 relaxation of a slab in our DFT code, 3 runs (72 to 156 atoms): 80 to 590 s each on 16 vCPUs (Intel Xeon).", "r²SCAN+rVV10 single point of a slab in our DFT code, 3 runs (72 to 156 atoms): 30 to 202 s each on 16 vCPUs (Intel Xeon)."]}